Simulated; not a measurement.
{"formula": "CsLiGd2O4", "space_group": "Cmcm", "property": "refractive index and optical absorption", "method": {"name": "r²SCAN by independent particles, moved to HSE06's gap, without excitons, local fields, phonons or spin–orbit coupling", "program": "dft", "known_error": "We have no test on magnets, and in our tests on 54 other crystals with direct gaps over 1.2 eV, it missed the refractive index measured below the gap by 3% on average."}, "notes": ["In a magnet one shift for all transitions is crude, and those within an ion's own shell, which colour many such crystals, are missing. r²SCAN misplaces the f levels of Gd, so the transitions from or to them are unreliable.", "Coordinates of k are in the reciprocal axes of the conventional cell.", "The remaining notes are on the crystal's structure and ground state.", "The gap in r²SCAN is typically 20 to 30% too narrow, by our tests.", "r²SCAN can choose the wrong magnetic order, or give one to a crystal that really has none."], "values": {"refractive_index_at_long_wavelengths": 1.93, "electronic_permittivity": 3.72, "refractive_index_at_589_nm": 1.96, "refractive_index_at_589_nm_by_polarisation": {"along a": 1.98, "along b": 1.95, "along c": 1.96}, "birefringence_at_long_wavelengths": 0.033, "birefringence_at_589_nm": 0.036, "abbe_number": 38, "onset_of_direct_absorption_at_1_per_μm_eV": 5.29, "onset_above_band_gap_eV": 0.38, "onset_of_direct_absorption_at_10_per_μm_eV": 5.56, "direct_absorption_at_589_nm_per_μm": 0, "efficiency_of_an_ideal_solar_cell_0.5_μm_thick_by_direct_absorption_percent": 0.0}, "structure": {"cell": {"a": 3.55, "b": 12.047, "c": 11.811}, "sites": [["Cs", "4c", 0, 0.0987, 0.25], ["Li", "4c", 0, 0.8167, 0.25], ["Gd", "8f", 0, 0.3652, 0.0577], ["O", "4a", 0, 0, 0], ["O", "4c", 0, 0.3895, 0.25], ["O", "8f", 0, 0.2466, 0.5974]], "relaxed_in": "r²SCAN", "starting_structure": "a guess, made by putting other elements into another crystal's structure, and relaxing or resizing it with learned potentials"}, "ground_state": {"method": "r²SCAN", "program": "dft", "energy_above_hull_meV_per_atom": 0, "magnetic_order": "antiferromagnetic"}, "notes_on_the_results": {"notes": ["Every transition is moved up by 1.05 eV, which makes the least direct gap 4.91 eV, as in HSE06. That is also its band gap.", "The transition across r²SCAN's least direct gap, at the zone-boundary point k = (0, 1, 0), is weak: its Kane energy 2|p|²/m is 0.02 eV, as a mean over polarisations (0.00 along a, 0.05 along b and 0.00 along c). The first transition at that point whose mean Kane energy is 1 eV or more lies 0.46 eV higher.", "Direct absorption that is under 1 per μm, but can still matter in a thick piece, begins at the least direct gap of 4.91 eV.", "Some polarisation reaches 1 per μm at 5.24 eV, and at 5.32 eV all of them do, a spread of 0.08 eV. By axis, it is first reached at 5.30 eV along a, 5.24 eV along b and 5.32 eV along c.", "Up to 12 eV, the mean ε₂, smoothed by 0.1 eV, has peaks of 4.4 at 9.9 eV and 4.8 at 11.1 eV.", "The onsets share the error of HSE06's gap. In our tests on crystals other than halides to which it gave 4 to 6 eV, HSE06 missed 14 measured band gaps by 0.4 eV on average, nearly always too narrow, and 28 edges of absorption by as much, either way."]}, "run_times": {"this_property": ["HSE06 single point with band energies (16 atoms, 24 k-points, bands at 4 k-points, spin-polarised): 35 s on 16 vCPUs (AMD EPYC).", "r²SCAN single point with independent-particle optics (16 atoms, 180 k-points, 90-point k-mesh for the optics, 173 bands, k·p interpolation between the k-points, spin-polarised): 80 s on 16 vCPUs (AMD EPYC).", "r²SCAN single point with independent-particle optics (16 atoms, 180 k-points, 1 k-point for the optics, 78 empty bands, spin-polarised): 54 s on 16 vCPUs (AMD EPYC).", "Together these used 45 vCPU-minutes."]}}